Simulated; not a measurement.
{"material": "Pm-3m YMg(100) on Fm-3m LiBr(100)", "family": "metals on semiconductors and insulators", "design": {"substrate": "LiBr", "film": "YMg", "fit": 1}, "method": "One abrupt interface between two stoichiometric slabs in vacuum, at 0 K, with the film strained to the substrate. Indices are on the axes of each space group's standard setting. Each crystal was relaxed beforehand in r²SCAN+rVV10 in VASP. The learned potential PET-MAD ranked its faces and endings, and with D3 chose the arrangement, and but for magnetic metals and some other magnets set the film's thinning and inner displacements and each slab's far face, which DFT holds as they are. r²SCAN+rVV10 in our DFT code (PAW, 480 eV, dipole correction) relaxed up to 6 Å on each side of the interface, and the same atoms of each slab alone, for up to three pairs of endings. The values are those of the pair with the highest work of separation less the cost of its two cuts, which is the potential's less what the bare slabs gain in DFT. Band edges are those of the unstrained bulk crystals in HSE06, plus any spin–orbit shift from r²SCAN in VASP, lined up by the atoms' potentials in each slab's middle, and followed to the interface along any field there.", "check_against_measurements": {"summary": "The barriers were compared with published measurements on 249 pairs, whatever face was measured and with a pair's two barriers related by its measured gap, and were 0.45 eV off for electrons and 0.53 for holes (root mean square), with the largest misses on wide gaps. Their differences between two substrates under one metal beat predicting none, though for electrons only narrowly without the gaps of over 5 eV, but those between two metals on one substrate didn't: they were 0.44 eV off against 0.38, though 70% of those measured at 0.2 eV or more had the right sign. The works were compared with those of 62 pairs, mostly from liquid drops on ceramics or glass and then raised by 28% (the median by which the solid metals' calculated surface energies exceed their liquids' measured surface tensions), and were 0.76 J/m² too high on average, most of all on nitrides, SiC and diamond, and their differences were worse than predicting none (1.04 against 0.54 J/m²). The dipole is unchecked. Where two metals' barriers were calculated to differ by 0.65 eV or more, the measured difference was typically a third of that, so a ranking of metals is the calculation's, and may not hold in real contacts. The 25 electron barriers that were calculated at 0.6 eV or less, with 1.5 eV or more for holes, were 0.5 eV too low on average. About a fifth of the library was added after this comparison: most of its magnets, ordered alloys and semimetals, every crystal of over 24 atoms, and those with Pr, Nd or a noble gas. Eleven electron barriers with those metals, seven of them Cr's, were then 0.77 eV off, or 0.43 without Cr on BN, which was 2.2 eV too low. Three more were stopped unfinished.", "properties": {"electron barrier": {"bar": "missed, with an error in a change of substrate of 0.63 eV, against a bar of 0.40 and 1.31 for predicting no change", "least_change_taken_as_resolved": "0.65 eV"}, "hole barrier": {"bar": "missed, with an error in a change of substrate of 0.80 eV, against a bar of 0.40 and 1.71 for predicting no change", "least_change_taken_as_resolved": "0.8 eV"}}, "failed": {"a barrier's change between two metals on one substrate": "an error of 0.44 eV, against a bar of 0.40 and 0.38 for predicting no change", "work of separation": "an error in a change of 1.04 J/m², against a bar of 0.45 and 0.54 for predicting no change"}}, "known_limit": "Against measurements of liquid metals on crystals with a gap, this method's works of separation did worse than predicting no change. They are those of ideal, clean faces, and can be many times the measured ones, above all on diamond, SiC and nitrides. Our DFT code often warns that a k-mesh, which is shifted off Γ, lacks the crystal's symmetry. For 107 bulk crystals with that warning, the HSE06 gaps were within 0.1 eV of VASP's. Its effect on the slabs is untested.", "warnings": ["Nothing tests how far the two crystals would react in time, or whether this interface could be grown. Other faces, endings or oxygen contents can give very different values."], "substrate": {"formula": "LiBr", "space_group": "Fm-3m", "lattice_lengths_A": [5.442, 5.442, 5.442], "face": "(100)", "cells_in_the_ending": 1, "outer_planes_before_relaxing": "LiBr, LiBr at 2.7 Å", "on_the_relaxed_bare_face": "each element's outermost atom lies at a depth of 0.0 Å for Br and 0.2 Å for Li", "hse06_gap_eV": 6.13, "r2scan_rvv10_gap_without_spin_orbit_coupling_eV": 5.91, "spin_orbit_coupling_included": true, "bare_ionisation_energy_eV": 7.17, "bare_electron_affinity_eV": 1.03}, "film": {"formula": "YMg", "space_group": "Pm-3m", "lattice_lengths_A": [3.802, 3.802, 3.802], "face": "(100)", "cells_in_the_ending": 1, "outer_planes_before_relaxing": "Y, Mg at 1.9 Å", "on_the_relaxed_bare_face": "each element's outermost atom lies at a depth of 0.0 Å for Y and 1.8 Å for Mg", "note": "The lattice lengths are the unstrained crystal's, and the bare levels the strained film's.", "bare_work_function_eV": 3.02}, "fit": "1 cell of YMg(100) on 1 of LiBr(100), with [001] along [011], in 14.8 Å² and 22 atoms; the film is strained by +1.2% and +1.2% in the plane and −1.3% along its normal", "values": {"electron_barrier_eV": 1.72, "hole_barrier_eV": 4.41, "work_of_separation_J_per_m2": 0.89, "shortest_distance_across_A": 2.88, "interface_dipole_eV": 0.27}, "standard_errors": {}, "definitions": {"electron_barrier_eV": "The substrate's conduction edge less the Fermi level.", "hole_barrier_eV": "The Fermi level less the substrate's valence edge.", "work_of_separation_J_per_m2": "The energy to part the interface into two relaxed slabs, with the film still strained.", "shortest_distance_across_A": "The shortest distance between an atom of the substrate and one of the film.", "interface_dipole_eV": "How far joining raises the film's levels against the substrate's, from where a common vacuum level puts them."}, "search": ["the learned potential PET-MAD, with D3's dispersion, relaxed 32 placings of 2 pairs of endings, and has a work of separation of 1.03 J/m² for this one", "LiBr ends, before relaxing and in one cell of its face, in LiBr, LiBr at 2.7 Å", "YMg ends, before relaxing and in one cell of its face, in Y, Mg at 1.9 Å"], "other_endings": ["in the same DFT with YMg ending in Mg, Y at 1.9 Å, which ranks 0.49 J/m² behind: electron barrier 2.25 eV, hole barrier 3.88 eV, dipole +0.30 eV and work of separation 0.40 J/m², with a bare work function of 3.59 eV for YMg and Mg–Br nearest across (its joined cell's furthest atom, of Li, moved 0.31 Å)"], "bonding": "shortest distance across 2.88 Å (Y–Br, the film's atom first); contacts within 1.17 times their covalent radii and 0.7 Å of both atoms' shortest: Y–Br 6.8 per nm² at 2.88 Å", "structure": {"cell_A": [[3.848, 0.0, 0.0], [0.0, 3.848, 0.0], [0.0, 0.0, 46.08]], "symbols": "Li Br Li Br Li Br Li Br Li Br Li Br Li Br Mg Y Mg Y Mg Y Mg Y", "substrate_atoms": 14, "positions_from_the_learned_potential_A": [[0.0, 0.0, 7.13], [1.93, 1.92, 6.9], [1.94, 1.93, 9.61], [0.0, 3.84, 9.69], [0.0, 0.0, 12.38], [1.92, 1.92, 12.38], [1.92, 1.92, 15.1], [0.0, 0.0, 15.1], [0.0, 0.0, 17.82], [1.92, 1.92, 17.82], [1.92, 1.95, 20.34], [3.84, 3.85, 20.66], [3.83, 0.01, 23.36], [1.92, 1.93, 23.29], [3.8, 3.84, 39.18], [1.88, 1.92, 37.28], [3.81, 3.84, 35.39], [1.88, 1.92, 33.55], [3.81, 3.84, 31.67], [1.88, 1.92, 29.79], [3.81, 3.84, 27.89], [1.88, 1.92, 26.13]], "relaxed_positions_A": [[0.0, 0.0, 7.13], [1.93, 1.92, 6.9], [1.94, 1.93, 9.61], [0.0, 3.84, 9.69], [0.0, 0.0, 12.38], [1.92, 1.92, 12.38], [1.92, 1.92, 15.1], [0.0, 0.0, 15.1], [0.0, 0.0, 17.82], [1.92, 1.92, 17.82], [1.92, 1.93, 20.46], [3.84, 3.85, 20.57], [3.83, 0.0, 23.58], [1.91, 1.93, 23.26], [3.83, 3.85, 39.21], [1.9, 1.92, 37.3], [3.83, 3.85, 35.42], [1.9, 1.93, 33.57], [3.83, 3.85, 31.7], [1.9, 1.93, 29.81], [3.83, 3.85, 27.91], [1.9, 1.93, 26.15]], "largest_force_eV_per_A": 0.054}, "run_times": ["structure search with the learned potential PET-MAD and D3 (22 atoms): 91 s on 16 vCPUs (AMD EPYC).", "r²SCAN+rVV10 potentials and edges of a bulk crystal in our DFT code (2 atoms): 5 s on 16 vCPUs (AMD EPYC).", "HSE06 band edges of a bulk crystal in our DFT code (2 atoms): 5 s on 16 vCPUs (AMD EPYC).", "r²SCAN+rVV10 relaxation of a slab in our DFT code, 5 runs (8 to 22 atoms): 13 to 63 s each on 16 vCPUs (AMD EPYC, Intel Xeon).", "r²SCAN+rVV10 single point of a slab in our DFT code, 5 runs (8 to 22 atoms): 7 to 23 s each on 16 vCPUs (AMD EPYC)."]}